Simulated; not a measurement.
{"property": "binding of a point defect to a dislocation", "host": "Ir", "host_structure": "fcc", "dislocation": "1/2⟨110⟩ edge dislocation", "burgers_vector": "1/2⟨110⟩, 2.71 Å long", "line": "⟨112⟩", "glide_plane": "{111}", "defect": "P in place of Ir", "series": ["Substitutes for Ir, and its vacancy, at the 1/2⟨110⟩ edge dislocation in Ir, by defect", "P in place of Ir at the dislocations of Ir, by dislocation", "Substitutional P at the 1/2⟨110⟩ edge dislocation in fcc elements, by host"], "definition": "The defect's energy in the perfect crystal less that at its best place found at the core, each over the same cell without it, so that a positive value means attraction. The defect is defined by the atoms added and removed, and may take any shape.", "cell": "A periodic cell of 744 atoms, 9.4 Å long along the line, has two straight dislocations of opposite sign. Each lies 24 Å from the nearest other, and the cell was strained to cancel its mean normal stresses across the line, which leaves shear stresses of up to 1.7 GPa. Like dislocations repeat every 42 Å on a glide plane, which makes a split or spread core narrower than a lone one. One dislocation takes the defect.", "method": "Plane-wave PAW DFT in our DFT code, at 0 K, with no vibrations or spin–orbit coupling. Every run has a cutoff of 330 eV (the middle of its fade, and below the program's default for many elements), with our DFT code's larger frozen core for Ir, and Gaussian smearing of 0.25 eV. PBEsol relaxed the structures, at its own lattice. The values in r²SCAN and RPBE are single points on those, scaled to each one's own volume. Each supercell's energy follows our DFT code's search for lower electronic states, magnetic ones included. The reference is a perfect supercell of 288 atoms with the same length along the line. Forces are under 0.02 eV/Å, with the atoms over 11 Å across the line from the defect held, on a 1×1×2 k-mesh that is shifted by a quarter step. Half-shifted meshes of 2×2×7 and 3×3×7 in the two cells, run from the same moments with no new search, change PBEsol's binding by -0.08 eV, which is added to each method's value. They also decide between places within 0.08 eV.", "search": "At the core the learned potential PET-MAD made 47 relaxations, from unlike sites and from random leaps. DFT relaxed 6 structures: the lowest of those and some sites picked for their strain or bonding. The perfect crystal was searched likewise, with 2 in DFT.", "known_errors": "This kind of calculation narrowly missed its check against measurements. r²SCAN gave 9 of 13 bindings within a factor of 1.5 (median error 18%), while H in Al, N in Fe, O in Ta and Ag in Al were 36 to 70% too weak. Differences between like cases had 13 of 16 signs right, but a median error of 53%, where 50% was allowed. That covers only the hosts Al, Fe, Ni, Cu, Ag, Ta and W. In a test with embedded-atom potentials, this cell bound a vacancy 16% more strongly in Al and 26% more strongly in Cu than a cell over twice as wide. In 5 DFT repeats, a line at least half as long again changed the binding by 0.015 eV (3%) on average. In 11 random cases, a search twice as wide and from another seed changed none by over 0.03 eV (3%). On nine bindings in Al, Cu, Mo and W, eight of them in smaller cells, r²SCAN in VASP differed by 0.012 eV (2%) on average, and by at most 0.035 eV (9%). On 27 in Al, Nb and Ta it differed by 0.029 eV (4%) on average, and most for Fe, whose moments differed too: by 0.12 eV (14%) in Ta, and by 0.23 eV in Nb, where our DFT code found no binding. In 58 tests of r²SCAN, PBEsol and RPBE on small cells, these settings gave forces within 0.5% of those at 600 eV with the default cores.", "binding_energy_eV": {"PBEsol": 2.83, "r²SCAN": 3.53, "RPBE": 2.97}, "agreement": "All find attraction. They span 0.70 eV, or 23% of their mean size.", "by_place": {"about": "PBEsol's binding at each unlike place that it relaxed, on the relaxations' mesh, plus the finer meshes' change of the best place's binding. So the other rows can be 0.1 eV off.", "columns": ["x from the core's middle (Å)", "y", "the clean site's volume (% over the crystal's)", "nearest atoms", "binding (eV)"], "rows": [[-0.2, 1.7, 5.8, "6 Ir at 2.27–2.65 Å", 2.83], [-1.6, 1.7, 6.9, "6 Ir at 2.27–2.67 Å", 2.49], [-3.1, 1.5, 8.3, "6 Ir at 2.29–2.77 Å", 1.85], [-4.0, -0.5, -2.1, "7 Ir at 2.32–2.83 Å", 1.38], [3.6, -2.8, -3.4, "10 Ir at 2.38–2.97 Å", 0.45], [18.4, 0.0, 0.0, "11 Ir at 2.43–3.01 Å", 0.04, "between the dislocations"]]}, "structures_in_PBEsol": {"about": "Of the main states. Atoms are given in Å from the guest, with z along the line, and at the core y normal to {111}. The crystal's nearest neighbours are 2.71 Å apart. A Löwdin charge depends on its basis, and suits only a comparison of the two places.", "clean_core": {"atoms_unlike_the_crystal's_by_common_neighbour_analysis_in_4.69_ang_of_line": {"hcp": 8, "other": 9}}, "at_the_core": {"ang_from_the_core's_middle": 1.7, "side": "away from the extra half-plane (stretched)", "clean_site's_Voronoi_volume_percent_over_the_crystal's": 5.8, "nearest_atoms": "6 Ir at 2.27–2.65 Å", "ang_off_its_site": 0.91, "host_atoms_that_moved_over_0.3_bonds": 1, "Lowdin_charge_e": 0.06, "moment_added_to_the_cell_muB": 0.0, "atoms": ["P 0.00 0.00 0.00", "Ir 0.00 -1.40 -1.79", "Ir -1.87 -0.49 1.33", "Ir 1.87 -0.50 1.34", "Ir 1.68 1.63 -0.40", "Ir -1.67 1.64 -0.40", "Ir 0.00 1.53 2.16", "Ir -1.23 -2.80 0.33", "Ir 1.23 -2.81 0.33", "Ir 0.00 1.38 -2.81", "Ir 0.00 -2.18 2.62", "Ir 3.37 -0.43 -1.10", "Ir -3.37 -0.41 -1.10", "Ir 0.01 3.77 0.40", "Ir 1.98 -0.48 -3.42", "Ir -1.98 -0.47 -3.42"]}, "in_the_perfect_crystal": {"nearest_atoms": "12 Ir at 2.48–2.96 Å", "ang_off_its_site": 0.32, "host_atoms_that_moved_over_0.3_bonds": 0, "Lowdin_charge_e": -0.08, "moment_added_to_the_cell_muB": 0.0, "atoms": ["P 0.00 0.00 0.00", "Ir 0.20 -2.01 1.43", "Ir -1.15 0.20 2.20", "Ir -1.15 -2.01 -0.92", "Ir -2.50 0.20 -0.14", "Ir 1.55 0.21 2.18", "Ir 1.56 -1.99 -0.92", "Ir -1.13 0.21 -2.48", "Ir -1.14 2.41 0.63", "Ir 2.91 0.21 -0.15", "Ir 1.56 0.21 -2.49", "Ir 1.56 2.42 0.63", "Ir 0.21 2.41 -1.71", "Ir -2.51 -2.02 1.43", "Ir 2.91 -2.00 1.41", "Ir 0.21 -2.00 -3.26", "Ir 0.21 2.41 2.97", "Ir -2.49 2.41 -1.70"]}}, "run_times": ["PBEsol relaxation of the host alone in the dipole's cell, with a search for lower electronic states, in our DFT code (744 atoms): 332 s on one H200.", "a search of a defect's sites and shapes, with the learned potential PET-MAD, 2 runs (288 to 744 atoms): 211 to 380 s each on 16 vCPUs (AMD EPYC).", "PBEsol relaxation of the defect in the dipole's cell, with a search for lower electronic states, in our DFT code, 5 runs (744 atoms): 313 to 339 s each on one H200.", "PBEsol relaxation of the defect in the dipole's cell, with a search for lower electronic states, in our DFT code (744 atoms): 325 s on one H100.", "PBEsol relaxation of the host after the guest has left, in the dipole's cell, with a search for lower electronic states, in our DFT code (744 atoms): 351 s on one H200.", "PBEsol single point of the host alone in the dipole's cell, on a finer mesh, in our DFT code (744 atoms): 432 s on one H100.", "PBEsol single point of the defect in the dipole's cell, on a finer mesh, in our DFT code (744 atoms): 266 s on one H200.", "r²SCAN single point of the defect in the dipole's cell, with a search for lower electronic states, in our DFT code (744 atoms): 468 s on one H200.", "r²SCAN single point of the host alone in the dipole's cell, with a search for lower electronic states, in our DFT code (744 atoms): 437 s on one H100.", "RPBE single point of the defect in the dipole's cell, with a search for lower electronic states, in our DFT code (744 atoms): 272 s on one H200.", "RPBE single point of the host alone in the dipole's cell, with a search for lower electronic states, in our DFT code (744 atoms): 259 s on one H100.", "PBEsol relaxation of the host alone in the perfect supercell, with a search for lower electronic states, in our DFT code (288 atoms): 1,248 s on 16 vCPUs (AMD EPYC).", "PBEsol relaxation of the defect in the perfect supercell, with a search for lower electronic states, in our DFT code, 2 runs (288 atoms): 2,437 to 2,886 s each on 16 vCPUs (AMD EPYC, Intel Xeon).", "PBEsol single point of the host alone in the perfect supercell, on a finer mesh, in our DFT code (288 atoms): 49 s on one H200.", "PBEsol single point of the defect in the perfect supercell, on a finer mesh, in our DFT code (288 atoms): 49 s on one H200.", "r²SCAN single point of the defect in the perfect supercell, with a search for lower electronic states, in our DFT code (288 atoms): 2,793 s on 16 vCPUs (AMD EPYC).", "r²SCAN single point of the host alone in the perfect supercell, with a search for lower electronic states, in our DFT code (288 atoms): 2,017 s on 16 vCPUs (AMD EPYC).", "RPBE single point of the defect in the perfect supercell, with a search for lower electronic states, in our DFT code (288 atoms): 2,412 s on 16 vCPUs (Intel Xeon).", "RPBE single point of the host alone in the perfect supercell, with a search for lower electronic states, in our DFT code (288 atoms): 1,355 s on 16 vCPUs (AMD EPYC)."]}